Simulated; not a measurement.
{"series": "Ordered monolayers: R–SH → RS* + ½ H₂; bare Re(0001); 4.36 molecules per nm²", "what_changes": "the tail", "about": "These values are gathered from the members' own records, and the series may have further members that aren't given here. A pair of members is compared in the methods that have both. The methods disagree on it if two put it in opposite orders, each by more than any stated margin, and it's otherwise too close to tell if one is within that margin. Signs are counted likewise. A percentage is null where the mean size is within the margin. Agreement between methods doesn't show that they're right.", "quantities": [{"quantity": "the energy of the equation, per molecule, in eV", "methods_and_checks": ["Plane-wave PAW DFT in VASP 6.6.1, at 0 K with no vibrations. rev-vdW-DF2 relaxed the structures, and r²SCAN+rVV10, optB88-vdW and BEEF-vdW are single points on those. These calculations missed our marks against measured monolayers, as their changes of work function are off by 69 to 87%, mostly too negative, and their energies are unchecked. A second, harder search of 55 random layers found a packing over 0.1 eV lower for 3 of them, by up to 0.3 eV (16%). It moved their changes of work function, which depend strongly on the packing, by about 0.14 eV (12%) on average, and by up to 1.6 eV."], "members": [{"member": "R = butyl", "rev-vdW-DF2": -2.3, "r²SCAN+rVV10": -2.45, "optB88-vdW": -2.31, "BEEF-vdW": -1.85}, {"member": "R = phenyl", "rev-vdW-DF2": -2.22, "r²SCAN+rVV10": -2.42, "optB88-vdW": -2.23, "BEEF-vdW": -1.74}, {"member": "R = octyl", "rev-vdW-DF2": -2.69, "r²SCAN+rVV10": -2.85, "optB88-vdW": -2.83, "BEEF-vdW": -2.14}, {"member": "R = dodecyl", "rev-vdW-DF2": -3.04, "r²SCAN+rVV10": -3.21, "optB88-vdW": -3.32, "BEEF-vdW": -2.42}, {"member": "R = octadecyl", "rev-vdW-DF2": -3.56, "r²SCAN+rVV10": -3.77, "optB88-vdW": -4.05, "BEEF-vdW": -2.81}], "agreement": {"margin": 0.1, "all methods": {"on_each_member's_sign": {"agree": 5, "disagree": 0}, "on_each_pair's_order": {"agree": 9, "disagree": 0, "too_close_to_tell": 1}}, "r²SCAN+rVV10 against rev-vdW-DF2": {"on_each_member's_sign": {"agree": 5, "disagree": 0}, "on_each_pair's_order": {"agree": 9, "disagree": 0, "too_close_to_tell": 1}, "mean_difference": -0.178, "mean_absolute_difference_as_percent_of_the_mean_size": 6.4, "mean_absolute_difference_in_changes_between_members_as_percent_of_their_mean_size": 4.7}, "optB88-vdW against rev-vdW-DF2": {"on_each_member's_sign": {"agree": 5, "disagree": 0}, "on_each_pair's_order": {"agree": 9, "disagree": 0, "too_close_to_tell": 1}, "mean_difference": -0.186, "mean_absolute_difference_as_percent_of_the_mean_size": 6.7, "mean_absolute_difference_in_changes_between_members_as_percent_of_their_mean_size": 36.0}, "BEEF-vdW against rev-vdW-DF2": {"on_each_member's_sign": {"agree": 5, "disagree": 0}, "on_each_pair's_order": {"agree": 9, "disagree": 0, "too_close_to_tell": 1}, "mean_difference": 0.57, "mean_absolute_difference_as_percent_of_the_mean_size": 20.6, "mean_absolute_difference_in_changes_between_members_as_percent_of_their_mean_size": 21.6}}}, {"quantity": "the change of work function, in eV", "methods_and_checks": ["Plane-wave PAW DFT in VASP 6.6.1, at 0 K with no vibrations. rev-vdW-DF2 relaxed the structures, and r²SCAN+rVV10, optB88-vdW and BEEF-vdW are single points on those. These calculations missed our marks against measured monolayers, as their changes of work function are off by 69 to 87%, mostly too negative, and their energies are unchecked. A second, harder search of 55 random layers found a packing over 0.1 eV lower for 3 of them, by up to 0.3 eV (16%). It moved their changes of work function, which depend strongly on the packing, by about 0.14 eV (12%) on average, and by up to 1.6 eV."], "members": [{"member": "R = butyl", "rev-vdW-DF2": -1.76, "r²SCAN+rVV10": -1.81, "optB88-vdW": -1.7, "BEEF-vdW": -1.62}, {"member": "R = phenyl", "rev-vdW-DF2": -1.72, "r²SCAN+rVV10": -1.79, "optB88-vdW": -1.65, "BEEF-vdW": -1.56}, {"member": "R = octyl", "rev-vdW-DF2": -1.67, "r²SCAN+rVV10": -1.71, "optB88-vdW": -1.61, "BEEF-vdW": -1.53}, {"member": "R = dodecyl", "rev-vdW-DF2": -1.66, "r²SCAN+rVV10": -1.71, "optB88-vdW": -1.61, "BEEF-vdW": -1.52}, {"member": "R = octadecyl", "rev-vdW-DF2": -1.83, "r²SCAN+rVV10": -1.89, "optB88-vdW": -1.77, "BEEF-vdW": -1.7}], "agreement": {"margin": 0.3, "all methods": {"on_each_member's_sign": {"agree": 5, "disagree": 0}, "on_each_pair's_order": {"agree": 0, "disagree": 0, "too_close_to_tell": 10}}, "r²SCAN+rVV10 against rev-vdW-DF2": {"on_each_member's_sign": {"agree": 5, "disagree": 0}, "on_each_pair's_order": {"agree": 0, "disagree": 0, "too_close_to_tell": 10}, "mean_difference": -0.054, "mean_absolute_difference_as_percent_of_the_mean_size": 3.1, "mean_absolute_difference_in_changes_between_members_as_percent_of_their_mean_size": null}, "optB88-vdW against rev-vdW-DF2": {"on_each_member's_sign": {"agree": 5, "disagree": 0}, "on_each_pair's_order": {"agree": 0, "disagree": 0, "too_close_to_tell": 10}, "mean_difference": 0.06, "mean_absolute_difference_as_percent_of_the_mean_size": 3.5, "mean_absolute_difference_in_changes_between_members_as_percent_of_their_mean_size": null}, "BEEF-vdW against rev-vdW-DF2": {"on_each_member's_sign": {"agree": 5, "disagree": 0}, "on_each_pair's_order": {"agree": 0, "disagree": 0, "too_close_to_tell": 10}, "mean_difference": 0.142, "mean_absolute_difference_as_percent_of_the_mean_size": 8.2, "mean_absolute_difference_in_changes_between_members_as_percent_of_their_mean_size": null}}}]}